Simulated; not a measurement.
{"material": "P-3m1 BaMg₂Bi₂(10-11) on Pnma SrTa₂O₆(100)", "family": "junctions of semiconductors and insulators", "design": {"substrate": "SrTa2O6", "film": "BaMg2Bi2", "fit": 1}, "method": "One abrupt interface between two stoichiometric slabs in vacuum, at 0 K, with the film strained to the substrate. Indices are on the axes of each space group's standard setting. Each crystal was relaxed beforehand in r²SCAN+rVV10 in VASP. The learned potential PET-MAD ranked its faces and endings, and with D3 chose the arrangement, and but for magnetic metals and some other magnets set the film's thinning and inner displacements and each slab's far face, which DFT holds as they are. r²SCAN+rVV10 in our DFT code (PAW, 480 eV, dipole correction) relaxed up to 6 Å on each side of the interface, and the same atoms of each slab alone, for up to three pairs of endings. The values are those of the pair with the highest work of separation less the cost of its two cuts, which is the potential's less what the bare slabs gain in DFT. Band edges are those of the unstrained bulk crystals in HSE06, plus any spin–orbit shift, lined up by the atoms' potentials in each slab's middle, and followed to the interface along any field there. The spin–orbit shifts of BaMg₂Bi₂ are HSE06's own, on that build. They're how far the whole zone's edges move, against the mean potential, when the coupling is turned on. The spin–orbit shifts of SrTa₂O₆ are from r²SCAN in VASP.", "check_against_measurements": {"summary": "The valence offsets were compared with published measurements on 103 pairs, whatever face was measured, and the conduction offsets on 40, many of them derived from measured gaps. They were 0.91 and 0.93 eV off (root mean square). Half of the valence offsets were within 0.38 eV, but 19 missed by over 1 eV, and the worst by 3.9 eV. Sorted afterwards, those with a face that is said to be made neutral by a partly filled plane, or with a warning of a field, did no better than predicting no change, and those with a gap of over 6 eV were about 1.2 eV off. The work and the dipole are unchecked. About a fifth of the library was added after this comparison: most of its magnets, ordered alloys and semimetals, every crystal of over 24 atoms, and those with Pr, Nd or a noble gas.", "properties": {"valence offset": {"bar": "missed, with a mean error in a change of 0.92 eV, against a bar of 0.35 and 1.76 for predicting no change", "least_change_taken_as_resolved": "0.95 eV"}, "conduction offset": {"bar": "missed, with a mean error in a change of 0.70 eV, against a bar of 0.35 and 1.42 for predicting no change", "least_change_taken_as_resolved": "0.95 eV"}}}, "warnings": ["Only those faces of SrTa₂O₆ that have small cells were tried, so it may have one of lower energy.", "Nothing tests how far the two crystals would react in time, or whether this interface could be grown. Other faces, endings or oxygen contents can give very different values."], "caution": "Some of these results are doubtful; see the notes after them.", "substrate": {"formula": "SrTa2O6", "space_group": "Pnma", "lattice_lengths_A": [11.004, 7.622, 5.608], "face": "(100)", "cells_in_the_ending": 1, "outer_planes_before_relaxing": "SrO₂, Ta₂O₂ at 1.3 Å, O₂ at 2.1 Å, O₂ at 2.9 Å", "on_the_relaxed_bare_face": "each element's outermost atom lies at a depth of 0.0 Å for O, 0.4 Å for Sr and 1.6 Å for Ta", "hse06_gap_eV": 4.8, "r2scan_rvv10_gap_without_spin_orbit_coupling_eV": 3.81, "spin_orbit_coupling_included": true, "bare_ionisation_energy_eV": 7.82, "bare_electron_affinity_eV": 3.02}, "film": {"formula": "BaMg2Bi2", "space_group": "P-3m1", "lattice_lengths_A": [4.86, 4.86, 8.248], "face": "(10-11)", "cells_in_the_ending": 1, "outer_planes_before_relaxing": "Mg, BaBi at 1.0 Å, Bi at 1.3 Å, Mg at 2.2 Å", "on_the_relaxed_bare_face": "each element's outermost atom lies at a depth of 0.0 Å for Mg, 0.3 Å for Bi and 0.7 Å for Ba", "note": "The lattice lengths are the unstrained crystal's, and the bare levels the strained film's.", "hse06_gap_eV": 0.49, "r2scan_rvv10_gap_without_spin_orbit_coupling_eV": 1.05, "spin_orbit_coupling_included": true, "bare_ionisation_energy_eV": 3.08, "bare_electron_affinity_eV": 2.6}, "fit": "2 cells of BaMg₂Bi₂(10-11) on 2 of SrTa₂O₆(100), with [1-210] along [01-1], in 85.5 Å² and 204 atoms; the film is strained by −0.1% and −5.0% in the plane and +1.2% along its normal", "values": {"valence_offset_eV": null, "conduction_offset_eV": null, "work_of_separation_J_per_m2": 0.78, "shortest_distance_across_A": 1.99, "interface_dipole_eV": null, "alignment": null}, "standard_errors": {"valence_offset_eV": null, "conduction_offset_eV": null, "interface_dipole_eV": null}, "definitions": {"valence_offset_eV": "The film's valence edge less the substrate's.", "conduction_offset_eV": "The film's conduction edge less the substrate's.", "work_of_separation_J_per_m2": "The energy to part the interface into two relaxed slabs, with the film still strained.", "shortest_distance_across_A": "The shortest distance between an atom of the substrate and one of the film.", "interface_dipole_eV": "How far joining raises the film's levels against the substrate's, from where a common vacuum level puts them.", "standard_errors": "Rough allowances for tied endings, a field in a slab, charge in r²SCAN's bands or a semimetal's gap on the k-mesh. They aren't statistical, and leave out the method's own error."}, "search": ["the learned potential PET-MAD, with D3's dispersion, relaxed 32 placings, and has a work of separation of 0.95 J/m² for this one", "SrTa₂O₆ ends, before relaxing and in one cell of its face, in SrO₂, Ta₂O₂ at 1.3 Å, O₂ at 2.1 Å, O₂ at 2.9 Å", "BaMg₂Bi₂ ends, before relaxing and in one cell of its face, in Mg, BaBi at 1.0 Å, Bi at 1.3 Å, Mg at 2.2 Å"], "other_endings": [], "bonding": "shortest distance across 1.99 Å (Mg–O, the film's atom first); contacts within 1.17 times their covalent radii and 0.7 Å of both atoms' shortest: Mg–O 2.3 per nm² at 1.99–2.02 Å, Ba–O 2.3 per nm² at 2.67–2.69 Å, Bi–Sr 2.3 per nm² at 3.23–3.40 Å", "structure": {"cell_A": [[5.608, 7.622, 0.0], [-5.608, 7.622, 0.0], [0.0, 0.0, 57.6]], "symbols": "O O Sr O Ta Ta O O O O O O Ta Ta O Sr O O O O Sr O Ta Ta O O O O O O Ta Ta O Sr O O O O Sr O Ta Ta O O O O O O Ta Ta O Sr O O O O Sr O Ta Ta O O O O O O Ta Ta O Sr O O O O Sr O Ta Ta O O O O O O Ta Ta O Sr O O O O Sr O Ta Ta O O O O O O Ta Ta O Sr O O O O Sr O Ta Ta O O O O O O Ta Ta O Sr O O O O Sr O Ta Ta O O O O O O Ta Ta O Sr O O Mg Bi Ba Bi Mg Mg Bi Ba Bi Mg Mg Bi Ba Bi Mg Mg Bi Ba Bi Mg Mg Bi Ba Bi Mg Mg Bi Ba Bi Mg Mg Bi Ba Bi Mg Mg Bi Ba Bi Mg Mg Bi Ba Bi Mg Mg Bi Ba Bi Mg Mg Bi Ba Bi Mg Mg Bi Ba Bi Mg", "substrate_atoms": 144, "positions_from_the_learned_potential_A": [[3.25, 7.79, 6.7], [-2.35, 11.27, 6.71], [-0.77, 9.53, 7.1], [1.99, 5.72, 8.15], [2.43, 7.59, 8.29], [2.44, 3.85, 8.29], [-2.86, 9.53, 8.66], [0.53, 3.45, 8.67], [-5.08, 7.98, 8.67], [-2.01, 11.88, 9.77], [3.59, 7.18, 9.77], [0.25, 5.72, 10.42], [-0.23, 7.63, 10.43], [-0.23, 11.42, 10.43], [-0.74, 9.53, 10.6], [2.58, 5.72, 11.63], [-4.39, 7.89, 11.73], [1.22, 3.55, 11.73], [4.38, 7.36, 12.27], [-1.22, 11.7, 12.27], [-2.59, 9.53, 12.44], [0.79, 5.72, 13.43], [0.21, 7.59, 13.57], [0.21, 3.84, 13.57], [-0.18, 9.53, 13.62], [2.02, 3.43, 14.34], [-3.59, 8.01, 14.34], [-0.78, 11.82, 15.16], [4.83, 7.24, 15.16], [2.62, 5.72, 15.89], [-2.59, 7.65, 15.94], [-2.59, 11.4, 15.94], [-2.01, 9.53, 16.07], [0.21, 5.72, 17.07], [-4.03, 7.89, 17.24], [1.58, 3.55, 17.24], [4.03, 7.36, 17.77], [-1.58, 11.7, 17.77], [-0.21, 9.53, 17.94], [2.01, 5.72, 18.93], [2.59, 7.59, 19.07], [2.59, 3.84, 19.07], [-2.62, 9.53, 19.12], [0.78, 3.43, 19.84], [-4.83, 8.01, 19.84], [-2.02, 11.82, 20.67], [3.59, 7.24, 20.67], [0.18, 5.72, 21.39], [-0.21, 7.65, 21.44], [-0.21, 11.4, 21.44], [-0.79, 9.53, 21.58], [2.59, 5.72, 22.57], [-4.38, 7.89, 22.74], [1.22, 3.55, 22.74], [4.38, 7.35, 23.32], [-1.23, 11.7, 23.33], [-2.61, 9.53, 23.32], [0.81, 5.72, 24.47], [0.2, 7.58, 24.58], [0.21, 3.84, 24.57], [-0.12, 9.52, 24.61], [2.12, 3.48, 25.27], [-3.49, 7.97, 25.22], [-0.66, 11.75, 26.27], [4.97, 7.28, 26.26], [2.99, 5.75, 27.13], [-2.57, 7.71, 26.8], [-2.57, 11.34, 26.85], [-1.98, 9.53, 27.06], [0.49, 5.78, 27.99], [-3.89, 7.82, 28.07], [1.77, 3.66, 28.18], [-2.36, 7.79, 6.7], [-2.35, 3.65, 6.71], [-0.77, 1.91, 7.1], [-3.62, 5.72, 8.15], [-3.17, 7.59, 8.29], [2.44, 11.47, 8.29], [2.75, 9.53, 8.66], [0.53, 11.08, 8.67], [0.52, 7.98, 8.67], [-2.01, 4.26, 9.77], [-2.02, 7.18, 9.77], [0.25, 13.34, 10.42], [5.37, 7.63, 10.43], [-0.23, 3.79, 10.43], [-0.74, 1.91, 10.6], [-3.02, 5.72, 11.63], [1.22, 7.89, 11.73], [1.22, 11.17, 11.73], [-1.22, 7.36, 12.27], [-1.22, 4.08, 12.27], [3.02, 9.53, 12.44], [0.79, 13.34, 13.43], [-5.4, 7.59, 13.57], [0.21, 11.46, 13.57], [-0.18, 1.91, 13.62], [2.02, 11.05, 14.34], [2.02, 8.01, 14.34], [-0.78, 4.19, 15.16], [-0.78, 7.24, 15.16], [-2.99, 5.72, 15.89], [3.02, 7.65, 15.94], [-2.59, 3.78, 15.94], [3.59, 9.53, 16.07], [0.21, 13.34, 17.07], [1.58, 7.89, 17.24], [1.58, 11.17, 17.24], [-1.58, 7.36, 17.77], [-1.58, 4.08, 17.77], [-0.21, 1.91, 17.94], [-3.59, 5.72, 18.93], [-3.02, 7.59, 19.07], [2.59, 11.46, 19.07], [2.99, 9.53, 19.12], [0.78, 11.05, 19.84], [0.78, 8.01, 19.84], [-2.02, 4.19, 20.67], [-2.02, 7.24, 20.67], [0.18, 13.34, 21.39], [5.4, 7.65, 21.44], [-0.21, 3.78, 21.44], [-0.79, 1.91, 21.58], [-3.02, 5.72, 22.57], [1.22, 7.89, 22.74], [1.22, 11.17, 22.74], [-1.23, 7.35, 23.32], [-1.23, 4.08, 23.33], [3.0, 9.52, 23.3], [0.81, 13.33, 24.49], [-5.4, 7.58, 24.57], [0.2, 11.45, 24.57], [-0.12, 1.91, 24.62], [2.12, 11.04, 25.26], [2.12, 7.97, 25.27], [-0.61, 4.14, 26.29], [-0.64, 7.29, 26.27], [-2.66, 5.69, 26.99], [3.08, 7.72, 26.83], [-2.5, 3.7, 26.79], [3.75, 9.51, 27.1], [0.56, 13.25, 27.89], [1.8, 7.93, 28.17], [1.89, 11.13, 28.18], [0.18, 8.26, 50.9], [2.75, 9.27, 50.53], [3.32, 5.77, 50.18], [-1.76, 9.94, 49.87], [0.76, 10.96, 48.97], [3.06, 8.97, 47.56], [2.82, 6.15, 46.66], [-2.19, 10.3, 46.34], [1.18, 10.64, 46.06], [0.92, 7.83, 45.21], [3.15, 5.88, 43.69], [-2.72, 10.69, 42.83], [0.66, 11.03, 42.55], [1.23, 7.56, 42.27], [3.78, 8.56, 41.41], [-2.41, 10.41, 39.89], [0.13, 11.41, 39.03], [0.7, 7.94, 38.75], [4.08, 8.28, 38.47], [3.82, 5.47, 37.61], [0.44, 11.13, 36.09], [0.18, 8.32, 35.23], [3.61, 8.69, 34.92], [-1.49, 12.8, 34.72], [-1.66, 10.0, 33.67], [0.72, 8.16, 32.27], [3.35, 9.01, 31.48], [3.49, 5.58, 31.32], [-1.16, 9.87, 30.71], [1.53, 9.55, 29.33], [-2.62, 4.45, 50.9], [-0.06, 5.46, 50.53], [0.51, 1.96, 50.18], [1.04, 13.76, 49.87], [-2.05, 7.15, 48.97], [0.25, 5.15, 47.56], [0.01, 2.34, 46.66], [0.61, 14.11, 46.34], [-1.62, 6.83, 46.06], [-1.88, 4.02, 45.21], [0.34, 2.06, 43.69], [0.09, 14.5, 42.83], [-2.15, 7.22, 42.55], [-1.57, 3.74, 42.27], [0.97, 4.75, 41.41], [0.39, 14.22, 39.89], [-2.67, 7.6, 39.03], [-2.1, 4.13, 38.75], [1.28, 4.47, 38.47], [1.02, 1.66, 37.61], [-2.37, 7.32, 36.09], [-2.63, 4.51, 35.23], [0.71, 4.86, 34.84], [-4.21, 9.06, 34.68], [-4.56, 6.29, 33.89], [-2.47, 4.13, 32.23], [0.1, 5.29, 31.37], [0.91, 1.88, 29.94], [1.17, 13.56, 31.11], [-1.97, 7.17, 31.03]], "relaxed_positions_A": [[3.25, 7.79, 6.7], [-2.35, 11.27, 6.71], [-0.77, 9.53, 7.1], [1.99, 5.72, 8.15], [2.43, 7.59, 8.29], [2.44, 3.85, 8.29], [-2.86, 9.53, 8.66], [0.53, 3.45, 8.67], [-5.08, 7.98, 8.67], [-2.01, 11.88, 9.77], [3.59, 7.18, 9.77], [0.25, 5.72, 10.42], [-0.23, 7.63, 10.43], [-0.23, 11.42, 10.43], [-0.74, 9.53, 10.6], [2.58, 5.72, 11.63], [-4.39, 7.89, 11.73], [1.22, 3.55, 11.73], [4.38, 7.36, 12.27], [-1.22, 11.7, 12.27], [-2.59, 9.53, 12.44], [0.79, 5.72, 13.43], [0.21, 7.59, 13.57], [0.21, 3.84, 13.57], [-0.18, 9.53, 13.62], [2.02, 3.43, 14.34], [-3.59, 8.01, 14.34], [-0.78, 11.82, 15.16], [4.83, 7.24, 15.16], [2.62, 5.72, 15.89], [-2.59, 7.65, 15.94], [-2.59, 11.4, 15.94], [-2.01, 9.53, 16.07], [0.21, 5.72, 17.07], [-4.03, 7.89, 17.24], [1.58, 3.55, 17.24], [4.03, 7.36, 17.77], [-1.58, 11.7, 17.77], [-0.21, 9.53, 17.94], [2.01, 5.72, 18.93], [2.59, 7.59, 19.07], [2.59, 3.84, 19.07], [-2.62, 9.53, 19.12], [0.78, 3.43, 19.84], [-4.83, 8.01, 19.84], [-2.02, 11.82, 20.67], [3.59, 7.24, 20.67], [0.18, 5.72, 21.39], [-0.21, 7.65, 21.44], [-0.21, 11.4, 21.44], [-0.79, 9.53, 21.58], [2.59, 5.72, 22.57], [-4.38, 7.89, 22.74], [1.22, 3.55, 22.74], [4.39, 7.35, 23.3], [-1.22, 11.71, 23.3], [-2.59, 9.53, 23.37], [0.8, 5.72, 24.45], [0.2, 7.59, 24.59], [0.21, 3.84, 24.58], [-0.14, 9.53, 24.61], [2.1, 3.51, 25.29], [-3.5, 7.97, 25.23], [-0.68, 11.78, 26.24], [4.94, 7.28, 26.23], [2.98, 5.76, 27.2], [-2.61, 7.73, 26.84], [-2.59, 11.34, 26.9], [-1.98, 9.53, 27.06], [0.48, 5.78, 28.03], [-3.95, 7.85, 28.05], [1.71, 3.63, 28.17], [-2.36, 7.79, 6.7], [-2.35, 3.65, 6.71], [-0.77, 1.91, 7.1], [-3.62, 5.72, 8.15], [-3.17, 7.59, 8.29], [2.44, 11.47, 8.29], [2.75, 9.53, 8.66], [0.53, 11.08, 8.67], [0.52, 7.98, 8.67], [-2.01, 4.26, 9.77], [-2.02, 7.18, 9.77], [0.25, 13.34, 10.42], [5.37, 7.63, 10.43], [-0.23, 3.79, 10.43], [-0.74, 1.91, 10.6], [-3.02, 5.72, 11.63], [1.22, 7.89, 11.73], [1.22, 11.17, 11.73], [-1.22, 7.36, 12.27], [-1.22, 4.08, 12.27], [3.02, 9.53, 12.44], [0.79, 13.34, 13.43], [-5.4, 7.59, 13.57], [0.21, 11.46, 13.57], [-0.18, 1.91, 13.62], [2.02, 11.05, 14.34], [2.02, 8.01, 14.34], [-0.78, 4.19, 15.16], [-0.78, 7.24, 15.16], [-2.99, 5.72, 15.89], [3.02, 7.65, 15.94], [-2.59, 3.78, 15.94], [3.59, 9.53, 16.07], [0.21, 13.34, 17.07], [1.58, 7.89, 17.24], [1.58, 11.17, 17.24], [-1.58, 7.36, 17.77], [-1.58, 4.08, 17.77], [-0.21, 1.91, 17.94], [-3.59, 5.72, 18.93], [-3.02, 7.59, 19.07], [2.59, 11.46, 19.07], [2.99, 9.53, 19.12], [0.78, 11.05, 19.84], [0.78, 8.01, 19.84], [-2.02, 4.19, 20.67], [-2.02, 7.24, 20.67], [0.18, 13.34, 21.39], [5.4, 7.65, 21.44], [-0.21, 3.78, 21.44], [-0.79, 1.91, 21.58], [-3.02, 5.72, 22.57], [1.22, 7.89, 22.74], [1.22, 11.17, 22.74], [-1.22, 7.35, 23.31], [-1.22, 4.09, 23.31], [3.01, 9.52, 23.35], [0.8, 13.33, 24.47], [-5.41, 7.59, 24.58], [0.2, 11.46, 24.58], [-0.14, 1.91, 24.62], [2.11, 11.06, 25.27], [2.12, 7.95, 25.28], [-0.64, 4.16, 26.26], [-0.66, 7.28, 26.25], [-2.69, 5.7, 27.03], [3.04, 7.73, 26.87], [-2.54, 3.71, 26.82], [3.73, 9.52, 27.12], [0.53, 13.27, 27.92], [1.71, 7.96, 28.13], [1.81, 11.12, 28.15], [0.2, 8.26, 50.87], [2.76, 9.26, 50.5], [3.33, 5.76, 50.15], [-1.75, 9.94, 49.84], [0.77, 10.96, 48.94], [3.07, 8.96, 47.53], [2.83, 6.15, 46.63], [-2.18, 10.3, 46.31], [1.2, 10.64, 46.03], [0.94, 7.83, 45.18], [3.16, 5.87, 43.65], [-2.7, 10.69, 42.79], [0.67, 11.03, 42.51], [1.25, 7.55, 42.24], [3.79, 8.56, 41.38], [-2.4, 10.41, 39.86], [0.15, 11.41, 39.0], [0.72, 7.94, 38.72], [4.1, 8.28, 38.44], [3.84, 5.47, 37.58], [0.45, 11.13, 36.06], [0.19, 8.32, 35.2], [3.62, 8.69, 34.92], [-1.49, 12.79, 34.7], [-1.67, 9.99, 33.68], [0.75, 8.14, 32.27], [3.36, 8.96, 31.4], [3.55, 5.54, 31.36], [-1.17, 9.82, 30.65], [1.47, 9.56, 29.33], [-2.61, 4.45, 50.87], [-0.04, 5.45, 50.5], [0.53, 1.95, 50.15], [1.06, 13.75, 49.84], [-2.03, 7.15, 48.94], [0.27, 5.15, 47.53], [0.03, 2.34, 46.63], [0.63, 14.11, 46.31], [-1.6, 6.83, 46.03], [-1.86, 4.02, 45.18], [0.36, 2.06, 43.65], [0.1, 14.5, 42.79], [-2.13, 7.21, 42.51], [-1.56, 3.74, 42.24], [0.99, 4.74, 41.38], [0.41, 14.22, 39.86], [-2.66, 7.6, 39.0], [-2.09, 4.13, 38.72], [1.29, 4.47, 38.44], [1.03, 1.66, 37.58], [-2.35, 7.32, 36.06], [-2.61, 4.51, 35.2], [0.73, 4.84, 34.89], [-4.22, 9.05, 34.62], [-4.56, 6.28, 33.87], [-2.43, 4.08, 32.22], [0.15, 5.27, 31.37], [0.94, 1.86, 30.05], [1.22, 13.5, 31.08], [-1.94, 7.11, 30.99]], "largest_force_eV_per_A": 0.055}, "notes_on_the_results": {"warnings": ["The slab of SrTa₂O₆ carries a field. The values are less sure for that.", "The joined cell has rearranged, moving an atom of Mg in BaMg₂Bi₂ by 1.4 Å, and another search could end elsewhere.", "The comparison with measurements had no search of the whole zone, and took every spin–orbit shift from r²SCAN, so it doesn't test how the edges of BaMg₂Bi₂ are found here."], "why_null": "Values of valence_offset_eV, conduction_offset_eV, interface_dipole_eV and alignment that aren't known to be sound are left out."}, "run_times": ["structure search with the learned potential PET-MAD and D3 (204 atoms): 515 s on 16 vCPUs (AMD EPYC).", "r²SCAN+rVV10 potentials and edges of a bulk crystal in our DFT code, 2 runs (5 to 36 atoms): 4 to 10 s each on 16 vCPUs (AMD EPYC).", "HSE06 band edges of a bulk crystal in our DFT code (36 atoms): 20 s on 60 vCPUs (AMD EPYC).", "HSE06 band edges of a bulk crystal in our DFT code (5 atoms): 9 s on 16 vCPUs (AMD EPYC).", "r²SCAN+rVV10 relaxation of a slab in our DFT code, 3 runs (60 to 204 atoms): 61 to 431 s each on 16 vCPUs (AMD EPYC, Intel Xeon).", "r²SCAN+rVV10 single point of a slab in our DFT code (204 atoms): 586 s on 60 vCPUs (Intel Xeon).", "r²SCAN+rVV10 single point of a slab in our DFT code, 2 runs (60 to 144 atoms): 159 to 420 s each on 16 vCPUs (Intel Xeon).", "HSE06 band edges of SrTa₂O₆, at listed points and over the zone, in our DFT code (36 atoms): 42 s on 16 vCPUs (Intel Xeon).", "HSE06 band edges of BaMg₂Bi₂, at listed points and over the zone, in our DFT code (5 atoms): 14 s on 16 vCPUs (Intel Xeon).", "HSE06 band edges of BaMg₂Bi₂ over the zone, without and with spin–orbit coupling, each started from r²SCAN, in our DFT code (5 atoms): 392 s on 16 vCPUs (Intel Xeon)."]}